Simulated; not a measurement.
{"series": "Pd clusters on W(110)", "what_changes": "the number of atoms", "about": "These values are gathered from the members' own records, and the series may have further members that aren't given here. A pair of members is compared in the methods that have both. The methods disagree on it if two put it in opposite orders, each by more than any stated margin, and it's otherwise too close to tell if one is within that margin. Signs are counted likewise. A percentage is null where the mean size is within the margin. Agreement between methods doesn't show that they're right.", "quantities": [{"quantity": "binding of the last atom, against a lone adatom, in eV", "methods_and_checks": ["Slab DFT in our DFT code, on the lowest flat and heaped clusters that a search with learned potentials and DFT found. Each semilocal method relaxed those, and any hybrid's or VASP's values are single points. A positive binding is a gain. One that breaks or much stretches a bond of the slab counts as reacted, and is used only where no other was found, or where most clusters react. A cluster is heaped if an atom sits on top of others, or stands over 1.2 Å above one and clearly further from the slab, so an upright one counts. Any other is called flat, and can be tilted, puckered or even three-dimensional. Either may be a saddle. This method missed our own marks against measurements. In r²SCAN+rVV10, dimers' binding on metals had a median error of 47% (0.09 eV; always guessing the measured median gives 34%), too strong in 6 of 14, with the right sign in 10 of 11 changes over 0.1 eV. Lone atoms' binding, nearly all on metals, had a median error of 26% (0.53 eV; always guessing the measured median gives 15%), too strong in 21 of 26, with the right sign in 48 of 62 changes over 0.1 eV. Whether the flat cluster of six is the lower gave the observed wetting in 50 of 59 pairs, and wrongly said 'wets' in 9 and 'does not wet' in 0, while guessing that metals alone are wetted gets 50. No nitride, silica or passivated face was among these. The search can miss a form's lowest cluster, and the slab, its mesh or a sheet's cell can be too small. A search of twice the effort from another seed, on 25 random pairs whose surface mostly stays intact, ended over 0.1 eV lower for 8 of 129 structures and as much higher for 1 (by at most 1.2 eV, or 11% of that one's binding against free atoms). It found 6 forms that the first hadn't, and missed 3. With a denser mesh (and a metal one layer thicker) or a wider sheet, the binding per atom of 12 clusters of four against free atoms moved by at most 0.09 eV (2%). Heaped less flat moved by at most 0.11 eV (10% of its mean size), but for one case whose new search missed the lowest heap, by 2.0 eV."], "members": [{"member": "2 atoms", "note": "Its own record lists doubts.", "r²SCAN+rVV10": 0.09, "RPBE": 0.01, "PBEsol": 0.11}, {"member": "3 atoms", "note": "Its own record lists doubts.", "r²SCAN+rVV10": 0.17, "RPBE": 0.06, "PBEsol": 0.19}, {"member": "4 atoms", "note": "Its own record lists doubts.", "r²SCAN+rVV10": 0.16, "RPBE": 0.06, "PBEsol": 0.19}, {"member": "5 atoms", "note": "Its own record lists doubts.", "r²SCAN+rVV10": 0.19, "RPBE": 0.08, "PBEsol": 0.21}, {"member": "6 atoms", "note": "Its own record lists doubts.", "r²SCAN+rVV10": 0.18, "RPBE": 0.06, "PBEsol": 0.18}], "agreement": {"margin": 0.05, "all methods": {"on_each_member's_sign": {"agree": 4, "disagree": 0, "too_close_to_tell": 1}, "on_each_pair's_order": {"agree": 1, "disagree": 0, "too_close_to_tell": 9}}, "RPBE against r²SCAN+rVV10": {"on_each_member's_sign": {"agree": 4, "disagree": 0, "too_close_to_tell": 1}, "on_each_pair's_order": {"agree": 1, "disagree": 0, "too_close_to_tell": 9}, "mean_difference": -0.104, "mean_absolute_difference_as_percent_of_the_mean_size": 65.8, "mean_absolute_difference_in_changes_between_members_as_percent_of_their_mean_size": null}, "PBEsol against r²SCAN+rVV10": {"on_each_member's_sign": {"agree": 5, "disagree": 0}, "on_each_pair's_order": {"agree": 4, "disagree": 0, "too_close_to_tell": 6}, "mean_difference": 0.018, "mean_absolute_difference_as_percent_of_the_mean_size": 11.4, "mean_absolute_difference_in_changes_between_members_as_percent_of_their_mean_size": null}}}, {"quantity": "energy per atom over the bulk metal, in eV", "methods_and_checks": ["Slab DFT in our DFT code, on the lowest flat and heaped clusters that a search with learned potentials and DFT found. Each semilocal method relaxed those, and any hybrid's or VASP's values are single points. A positive binding is a gain. One that breaks or much stretches a bond of the slab counts as reacted, and is used only where no other was found, or where most clusters react. A cluster is heaped if an atom sits on top of others, or stands over 1.2 Å above one and clearly further from the slab, so an upright one counts. Any other is called flat, and can be tilted, puckered or even three-dimensional. Either may be a saddle. This method missed our own marks against measurements. In r²SCAN+rVV10, dimers' binding on metals had a median error of 47% (0.09 eV; always guessing the measured median gives 34%), too strong in 6 of 14, with the right sign in 10 of 11 changes over 0.1 eV. Lone atoms' binding, nearly all on metals, had a median error of 26% (0.53 eV; always guessing the measured median gives 15%), too strong in 21 of 26, with the right sign in 48 of 62 changes over 0.1 eV. Whether the flat cluster of six is the lower gave the observed wetting in 50 of 59 pairs, and wrongly said 'wets' in 9 and 'does not wet' in 0, while guessing that metals alone are wetted gets 50. No nitride, silica or passivated face was among these. The search can miss a form's lowest cluster, and the slab, its mesh or a sheet's cell can be too small. A search of twice the effort from another seed, on 25 random pairs whose surface mostly stays intact, ended over 0.1 eV lower for 8 of 129 structures and as much higher for 1 (by at most 1.2 eV, or 11% of that one's binding against free atoms). It found 6 forms that the first hadn't, and missed 3. With a denser mesh (and a metal one layer thicker) or a wider sheet, the binding per atom of 12 clusters of four against free atoms moved by at most 0.09 eV (2%). Heaped less flat moved by at most 0.11 eV (10% of its mean size), but for one case whose new search missed the lowest heap, by 2.0 eV."], "members": [{"member": "2 atoms", "note": "Its own record lists doubts.", "r²SCAN+rVV10": -0.64, "RPBE": -0.89, "PBEsol": -0.64}, {"member": "3 atoms", "note": "Its own record lists doubts.", "r²SCAN+rVV10": -0.68, "RPBE": -0.9, "PBEsol": -0.68}, {"member": "4 atoms", "note": "Its own record lists doubts.", "r²SCAN+rVV10": -0.7, "RPBE": -0.91, "PBEsol": -0.71}, {"member": "5 atoms", "note": "Its own record lists doubts.", "r²SCAN+rVV10": -0.72, "RPBE": -0.92, "PBEsol": -0.72}, {"member": "6 atoms", "note": "Its own record lists doubts.", "r²SCAN+rVV10": -0.73, "RPBE": -0.92, "PBEsol": -0.73}], "agreement": {"margin": 0.04, "all methods": {"on_each_member's_sign": {"agree": 5, "disagree": 0}, "on_each_pair's_order": {"agree": 0, "disagree": 0, "too_close_to_tell": 10}}, "RPBE against r²SCAN+rVV10": {"on_each_member's_sign": {"agree": 5, "disagree": 0}, "on_each_pair's_order": {"agree": 0, "disagree": 0, "too_close_to_tell": 10}, "mean_difference": -0.214, "mean_absolute_difference_as_percent_of_the_mean_size": 30.8, "mean_absolute_difference_in_changes_between_members_as_percent_of_their_mean_size": 63.6}, "PBEsol against r²SCAN+rVV10": {"on_each_member's_sign": {"agree": 5, "disagree": 0}, "on_each_pair's_order": {"agree": 4, "disagree": 0, "too_close_to_tell": 6}, "mean_difference": -0.002, "mean_absolute_difference_as_percent_of_the_mean_size": 0.3, "mean_absolute_difference_in_changes_between_members_as_percent_of_their_mean_size": 9.1}}}, {"quantity": "heaped less flat, for the whole cluster (positive if flat is lower), in eV", "methods_and_checks": ["Slab DFT in our DFT code, on the lowest flat and heaped clusters that a search with learned potentials and DFT found. Each semilocal method relaxed those, and any hybrid's or VASP's values are single points. A positive binding is a gain. One that breaks or much stretches a bond of the slab counts as reacted, and is used only where no other was found, or where most clusters react. A cluster is heaped if an atom sits on top of others, or stands over 1.2 Å above one and clearly further from the slab, so an upright one counts. Any other is called flat, and can be tilted, puckered or even three-dimensional. Either may be a saddle. This method missed our own marks against measurements. In r²SCAN+rVV10, dimers' binding on metals had a median error of 47% (0.09 eV; always guessing the measured median gives 34%), too strong in 6 of 14, with the right sign in 10 of 11 changes over 0.1 eV. Lone atoms' binding, nearly all on metals, had a median error of 26% (0.53 eV; always guessing the measured median gives 15%), too strong in 21 of 26, with the right sign in 48 of 62 changes over 0.1 eV. Whether the flat cluster of six is the lower gave the observed wetting in 50 of 59 pairs, and wrongly said 'wets' in 9 and 'does not wet' in 0, while guessing that metals alone are wetted gets 50. No nitride, silica or passivated face was among these. The search can miss a form's lowest cluster, and the slab, its mesh or a sheet's cell can be too small. A search of twice the effort from another seed, on 25 random pairs whose surface mostly stays intact, ended over 0.1 eV lower for 8 of 129 structures and as much higher for 1 (by at most 1.2 eV, or 11% of that one's binding against free atoms). It found 6 forms that the first hadn't, and missed 3. With a denser mesh (and a metal one layer thicker) or a wider sheet, the binding per atom of 12 clusters of four against free atoms moved by at most 0.09 eV (2%). Heaped less flat moved by at most 0.11 eV (10% of its mean size), but for one case whose new search missed the lowest heap, by 2.0 eV."], "members": [{"member": "3 atoms", "note": "Its own record lists doubts.", "r²SCAN+rVV10": 2.8, "RPBE": 2.37, "PBEsol": 2.73}, {"member": "4 atoms", "note": "Its own record lists doubts.", "r²SCAN+rVV10": 2.25, "RPBE": 1.98, "PBEsol": 2.17}, {"member": "5 atoms", "note": "Its own record lists doubts.", "r²SCAN+rVV10": 1.95, "RPBE": 1.85, "PBEsol": 1.86}, {"member": "6 atoms", "note": "Its own record lists doubts.", "r²SCAN+rVV10": 1.95, "RPBE": 1.84, "PBEsol": 1.86}], "agreement": {"margin": 0.05, "all methods": {"on_each_member's_sign": {"agree": 4, "disagree": 0}, "on_each_pair's_order": {"agree": 5, "disagree": 0, "too_close_to_tell": 1}}, "RPBE against r²SCAN+rVV10": {"on_each_member's_sign": {"agree": 4, "disagree": 0}, "on_each_pair's_order": {"agree": 5, "disagree": 0, "too_close_to_tell": 1}, "mean_difference": -0.227, "mean_absolute_difference_as_percent_of_the_mean_size": 10.2, "mean_absolute_difference_in_changes_between_members_as_percent_of_their_mean_size": 40.4}, "PBEsol against r²SCAN+rVV10": {"on_each_member's_sign": {"agree": 4, "disagree": 0}, "on_each_pair's_order": {"agree": 5, "disagree": 0, "too_close_to_tell": 1}, "mean_difference": -0.0825, "mean_absolute_difference_as_percent_of_the_mean_size": 3.7, "mean_absolute_difference_in_changes_between_members_as_percent_of_their_mean_size": 2.5}}}]}